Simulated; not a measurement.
{"material": "P-4m2 CdZnTe₂(100) [zincblende (110)] on P-3m1 Pr₂O₂Se(0001)", "family": "junctions of semiconductors and insulators", "design": {"substrate": "Pr2O2Se", "film": "CdZnTe2", "fit": 1}, "method": "One abrupt interface between two stoichiometric slabs in vacuum, at 0 K, with the film strained to the substrate. Indices are on the axes of each space group's standard setting. Each crystal was relaxed beforehand in r²SCAN+rVV10 in VASP. The learned potential PET-MAD ranked its faces and endings, and with D3 chose the arrangement, and but for magnetic metals and some other magnets set the film's thinning and inner displacements and each slab's far face, which DFT holds as they are. r²SCAN+rVV10 in our DFT code (PAW, 480 eV, dipole correction) relaxed up to 6 Å on each side of the interface, and the same atoms of each slab alone, for up to three pairs of endings. The values are those of the pair with the highest work of separation less the cost of its two cuts, which is the potential's less what the bare slabs gain in DFT. Band edges are those of the unstrained bulk crystals in HSE06, plus any spin–orbit shift from r²SCAN in VASP, lined up by the atoms' potentials in each slab's middle, and followed to the interface along any field there.", "check_against_measurements": {"summary": "The valence offsets were compared with published measurements on 103 pairs, whatever face was measured, and the conduction offsets on 40, many of them derived from measured gaps. They were 0.91 and 0.93 eV off (root mean square). Half of the valence offsets were within 0.38 eV, but 19 missed by over 1 eV, and the worst by 3.9 eV. Sorted afterwards, those with a face that is said to be made neutral by a partly filled plane, or with a warning of a field, did no better than predicting no change, and those with a gap of over 6 eV were about 1.2 eV off. The work and the dipole are unchecked. About a fifth of the library was added after this comparison: most of its magnets, ordered alloys and semimetals, every crystal of over 24 atoms, and those with Pr, Nd or a noble gas.", "properties": {"valence offset": {"bar": "missed, with a mean error in a change of 0.92 eV, against a bar of 0.35 and 1.76 for predicting no change", "least_change_taken_as_resolved": "0.95 eV"}, "conduction offset": {"bar": "missed, with a mean error in a change of 0.70 eV, against a bar of 0.35 and 1.42 for predicting no change", "least_change_taken_as_resolved": "0.95 eV"}}}, "warnings": ["Under this face, CdZnTe₂'s ordered cell has planes with unlike shares of Cd and Zn, where a random alloy's are alike. So its bare levels and the values belong to this ordering and ending, and needn't be the alloy's.", "The 4f electrons of Pr are held in the core, as for a trivalent atom, by pslibrary's PAW files with an added f projector that was set by agreement with VASP.", "In real Pr₂O₂Se, 4f levels can lie inside this gap, which may then be narrower, and neither code has them.", "CdZnTe₂ is a small ordered cell, which stands for a crystal whose mixed atoms are usually disordered. Its gap and band edges may differ from a random one's by a few tenths of an eV.", "Nothing tests how far the two crystals would react in time, or whether this interface could be grown. Other faces, endings or oxygen contents can give very different values."], "substrate": {"formula": "Pr2O2Se", "space_group": "P-3m1", "lattice_lengths_A": [4.028, 4.028, 7.082], "face": "(0001)", "cells_in_the_ending": 1, "outer_planes_before_relaxing": "O, Pr at 0.6 Å, Se at 2.7 Å", "on_the_relaxed_bare_face": "each element's outermost atom lies at a depth of 0.0 Å for O, 0.6 Å for Pr and 2.6 Å for Se", "hse06_gap_eV": 3.0, "r2scan_rvv10_gap_without_spin_orbit_coupling_eV": 2.47, "spin_orbit_coupling_included": true, "bare_ionisation_energy_eV": 4.85, "bare_electron_affinity_eV": 1.85}, "film": {"formula": "CdZnTe2", "space_group": "P-4m2", "lattice_lengths_A": [4.431, 4.431, 6.381], "face": "(100)", "cells_in_the_ending": 1, "outer_planes_before_relaxing": "CdTe, ZnTe at 2.2 Å", "on_the_relaxed_bare_face": "each element's outermost atom lies at a depth of 0.0 Å for Te, 0.8 Å for Cd and 2.3 Å for Zn", "note": "The lattice lengths are the unstrained crystal's, and the bare levels the strained film's.", "hse06_gap_eV": 1.53, "r2scan_rvv10_gap_without_spin_orbit_coupling_eV": 1.36, "spin_orbit_coupling_included": true, "bare_ionisation_energy_eV": 5.33, "bare_electron_affinity_eV": 3.8}, "fit": "5 cells of CdZnTe₂(100) on 10 of Pr₂O₂Se(0001), with [021] along [5-4-10], in 140.5 Å² and 250 atoms; the film is strained by +3.5% and −4.0% in the plane and −0.4% along its normal", "values": {"valence_offset_eV": 0.32, "conduction_offset_eV": -1.16, "work_of_separation_J_per_m2": 0.35, "shortest_distance_across_A": 2.26, "interface_dipole_eV": 0.79, "alignment": "straddling (type I), with the lower conduction edge in CdZnTe₂ and the higher valence edge in CdZnTe₂"}, "standard_errors": {}, "definitions": {"valence_offset_eV": "The film's valence edge less the substrate's.", "conduction_offset_eV": "The film's conduction edge less the substrate's.", "work_of_separation_J_per_m2": "The energy to part the interface into two relaxed slabs, with the film still strained.", "shortest_distance_across_A": "The shortest distance between an atom of the substrate and one of the film.", "interface_dipole_eV": "How far joining raises the film's levels against the substrate's, from where a common vacuum level puts them."}, "search": ["the learned potential PET-MAD, with D3's dispersion, relaxed 32 placings of 2 pairs of endings, and has a work of separation of 0.41 J/m² for this one", "Pr₂O₂Se ends, before relaxing and in one cell of its face, in O, Pr at 0.6 Å, Se at 2.7 Å", "CdZnTe₂ ends, before relaxing and in one cell of its face, in CdTe, ZnTe at 2.2 Å", "CdZnTe₂'s indices are on its ordered cell's axes, and its (100) is the (110) face of its parent zincblende", "the potential has no spin, and was given La in place of Pr"], "other_endings": ["in the same DFT with CdZnTe₂ ending in ZnTe, CdTe at 2.2 Å, which ranks 0.05 J/m² behind: valence offset +0.24 eV, conduction offset −1.23 eV, dipole +0.79 eV and work of separation 0.29 J/m², with a bare ionisation energy of 5.40 eV for CdZnTe₂ and Zn–O nearest across (its joined cell's furthest atom, of Zn, moved 0.84 Å)"], "bonding": "shortest distance across 2.26 Å (Cd–O, the film's atom first); contacts within 1.17 times their covalent radii and 0.7 Å of both atoms' shortest: Cd–O 1.4 per nm² at 2.26–2.27 Å, Te–Pr 3.6 per nm² at 3.38–3.66 Å, Cd–Pr 0.7 per nm² at 3.96 Å", "structure": {"cell_A": [[-2.014, 10.466, 0.0], [-12.085, -6.977, 0.0], [0.0, 0.0, 56.0]], "symbols": "O Pr Se Pr O O Pr Se Pr O O Pr Se Pr O O Pr Se Pr O O Pr Se Pr O O Pr Se Pr O O Pr Se Pr O O Pr Se Pr O O Pr Se Pr O O Pr Se Pr O O Pr Se Pr O O Pr Se Pr O O Pr Se Pr O O Pr Se Pr O O Pr Se Pr O O Pr Se Pr O O Pr Se Pr O O Pr Se Pr O O Pr Se Pr O O Pr Se Pr O O Pr Se Pr O O Pr Se Pr O O Pr Se Pr O O Pr Se Pr O O Pr Se Pr O O Pr Se Pr O O Pr Se Pr O O Pr Se Pr O O Pr Se Pr O O Pr Se Pr O Zn Te Cd Te Zn Te Cd Te Zn Te Cd Te Zn Te Cd Te Zn Te Cd Te Zn Te Cd Te Zn Te Cd Te Zn Te Cd Te Zn Te Cd Te Zn Te Cd Te Zn Te Cd Te Zn Te Cd Te Zn Te Cd Te Zn Te Cd Te Zn Te Cd Te Zn Te Cd Te Zn Te Cd Te Zn Te Cd Te Zn Te Cd Te Zn Te Cd Te Zn Te Cd Te Zn Te Cd Te Zn Te Cd Te Zn Te Cd Te Zn Te Cd Te", "substrate_atoms": 150, "positions_from_the_learned_potential_A": [[-10.07, -1.16, 6.83], [-8.06, -2.33, 7.39], [-10.07, -3.49, 9.49], [-10.07, -1.16, 11.58], [-8.06, -2.33, 12.19], [-10.07, -1.16, 13.97], [-8.06, -2.33, 14.58], [-10.07, -3.49, 16.62], [-10.07, -1.16, 18.66], [-8.06, -2.33, 19.27], [-10.07, -1.16, 21.05], [-8.06, -2.32, 21.7], [-10.02, -3.49, 23.8], [-10.13, -1.23, 25.91], [-7.94, -2.31, 26.65], [-12.09, 2.32, 6.83], [-10.07, 1.16, 7.39], [-12.09, 0.0, 9.49], [-12.09, 2.33, 11.58], [-10.07, 1.16, 12.19], [-12.09, 2.33, 13.97], [-10.07, 1.16, 14.58], [-12.09, 0.0, 16.62], [-12.09, 2.33, 18.66], [-10.07, 1.16, 19.27], [-12.09, 2.33, 21.05], [-10.07, 1.16, 21.7], [-12.06, 0.02, 23.77], [-12.15, 2.36, 25.83], [-10.19, 1.05, 26.78], [-6.04, -1.16, 6.83], [-4.03, -2.33, 7.39], [-6.04, -3.49, 9.49], [-6.04, -1.16, 11.58], [-4.03, -2.33, 12.19], [-6.04, -1.16, 13.97], [-4.03, -2.33, 14.58], [-6.04, -3.49, 16.62], [-6.04, -1.16, 18.66], [-4.03, -2.33, 19.27], [-6.04, -1.16, 21.05], [-4.03, -2.33, 21.69], [-6.07, -3.5, 23.77], [-5.97, -1.18, 25.83], [-6.04, 8.06, 26.36], [-8.06, 2.32, 6.83], [-6.05, 1.16, 7.39], [-8.06, 0.0, 9.49], [-8.06, 2.33, 11.58], [-6.04, 1.16, 12.19], [-8.06, 2.33, 13.97], [-6.04, 1.16, 14.58], [-8.06, 0.0, 16.62], [-8.06, 2.33, 18.66], [-6.04, 1.16, 19.27], [-8.06, 2.33, 21.05], [-6.05, 1.16, 21.7], [-8.1, -0.01, 23.83], [-7.99, 2.3, 25.95], [-6.01, 1.09, 26.27], [-10.07, 5.81, 6.83], [-8.06, 4.65, 7.39], [-10.07, 3.49, 9.49], [-10.07, 5.81, 11.58], [-8.06, 4.65, 12.19], [-10.07, 5.81, 13.97], [-8.06, 4.65, 14.58], [-10.07, 3.49, 16.62], [-10.07, 5.81, 18.66], [-8.06, 4.65, 19.27], [-10.07, 5.81, 21.05], [-8.06, 4.65, 21.7], [-10.05, 3.44, 23.82], [-10.05, 5.72, 25.93], [-8.0, 4.58, 26.29], [-4.03, 2.32, 6.83], [-2.02, 1.16, 7.39], [-4.03, 0.0, 9.49], [-4.03, 2.33, 11.58], [-2.01, 1.16, 12.19], [-4.03, 2.33, 13.97], [-2.01, 1.16, 14.58], [-4.03, 0.0, 16.62], [-4.03, 2.33, 18.66], [-2.01, 1.16, 19.27], [-4.03, 2.33, 21.05], [-2.01, 1.17, 21.69], [-4.02, 0.01, 23.73], [-4.02, 2.34, 25.84], [-1.98, 1.27, 26.34], [-6.04, 5.81, 6.83], [-4.03, 4.65, 7.39], [-6.04, 3.49, 9.49], [-6.04, 5.81, 11.58], [-4.03, 4.65, 12.19], [-6.04, 5.81, 13.97], [-4.03, 4.65, 14.58], [-6.04, 3.49, 16.62], [-6.04, 5.81, 18.66], [-4.03, 4.65, 19.27], [-6.04, 5.81, 21.05], [-4.03, 4.65, 21.69], [-6.05, 3.46, 23.76], [-6.02, 5.79, 25.8], [-4.01, 4.64, 26.41], [-12.09, -4.65, 6.83], [-10.07, -5.81, 7.39], [-0.0, 0.0, 9.49], [-12.09, -4.65, 11.58], [-10.07, -5.81, 12.19], [-12.09, -4.65, 13.97], [-10.07, -5.81, 14.58], [0.0, 0.0, 16.62], [-12.09, -4.65, 18.66], [-10.07, -5.81, 19.27], [-12.09, -4.65, 21.05], [-12.08, 4.65, 21.7], [-12.09, -6.93, 23.73], [-12.09, -4.6, 25.84], [-12.11, 4.62, 26.42], [-2.02, 5.81, 6.83], [-12.09, -2.33, 7.39], [-2.02, 3.49, 9.49], [-2.01, 5.81, 11.58], [-12.09, -2.33, 12.19], [-2.01, 5.81, 13.97], [-12.09, -2.33, 14.58], [-2.01, 3.49, 16.62], [-2.01, 5.81, 18.66], [-12.09, -2.33, 19.27], [-2.01, 5.81, 21.05], [-12.09, -2.32, 21.7], [-2.03, 3.51, 23.73], [-2.06, 5.87, 25.85], [-12.18, -2.26, 26.22], [-4.03, 9.3, 6.83], [-2.02, 8.14, 7.39], [-4.03, 6.98, 9.49], [-4.03, 9.3, 11.58], [-2.01, 8.14, 12.19], [-4.03, 9.3, 13.97], [-2.01, 8.14, 14.58], [-4.03, 6.98, 16.62], [-4.03, 9.3, 18.66], [-2.01, 8.14, 19.27], [-4.03, 9.3, 21.05], [-2.01, 8.14, 21.7], [-4.05, 6.98, 23.73], [-2.06, -1.11, 25.83], [-2.07, 8.29, 26.2], [-11.85, -3.61, 48.34], [-11.02, -5.91, 49.17], [-2.04, 10.38, 46.85], [-10.51, -2.18, 46.67], [-11.56, -3.32, 44.53], [-10.97, -5.88, 44.53], [-2.1, 10.31, 42.32], [-10.56, -2.23, 42.32], [-11.56, -3.32, 40.12], [-10.97, -5.88, 40.12], [-2.1, 10.31, 37.91], [-10.56, -2.23, 37.91], [-11.56, -3.32, 35.71], [-10.97, -5.88, 35.71], [-2.15, 10.34, 33.55], [-10.51, -2.21, 33.54], [-11.48, -3.27, 31.36], [-11.01, -5.87, 31.31], [-2.4, 9.92, 29.68], [-10.68, -2.3, 29.1], [-7.42, 1.27, 48.34], [-6.59, -1.02, 49.17], [-7.68, -2.18, 46.85], [-6.08, 2.71, 46.67], [-7.13, 1.57, 44.53], [-6.54, -0.99, 44.53], [-7.74, -2.25, 42.32], [-6.12, 2.65, 42.32], [-7.13, 1.57, 40.12], [-6.54, -0.99, 40.12], [-7.74, -2.25, 37.91], [-6.12, 2.65, 37.91], [-7.13, 1.57, 35.71], [-6.54, -0.99, 35.71], [-7.69, -2.2, 33.43], [-6.16, 2.63, 33.46], [-7.14, 1.54, 31.23], [-6.61, -1.04, 31.08], [-7.92, -2.4, 28.94], [-6.19, 2.72, 29.04], [-2.99, 6.15, 48.34], [-2.16, 3.86, 49.17], [-3.25, 2.7, 46.85], [-1.65, 7.59, 46.67], [-2.7, 6.45, 44.53], [-2.11, 3.89, 44.53], [-3.31, 2.63, 42.32], [-1.69, 7.54, 42.32], [-2.7, 6.45, 40.12], [-2.11, 3.89, 40.12], [-3.31, 2.63, 37.91], [-1.69, 7.54, 37.91], [-2.7, 6.45, 35.71], [-2.11, 3.89, 35.71], [-3.36, 2.61, 33.59], [-1.63, 7.59, 33.58], [-2.5, 6.48, 31.38], [-2.04, 3.91, 31.43], [-3.54, 2.4, 29.74], [-1.59, 7.37, 29.12], [-10.64, 4.06, 48.34], [-9.81, 1.77, 49.17], [-10.9, 0.61, 46.85], [-9.3, 5.5, 46.67], [-10.35, 4.36, 44.53], [-9.76, 1.8, 44.53], [-10.96, 0.54, 42.32], [-9.35, 5.44, 42.32], [-10.35, 4.36, 40.12], [-9.76, 1.8, 40.12], [-10.96, 0.54, 37.91], [-9.35, 5.44, 37.91], [-10.35, 4.36, 35.71], [-9.76, 1.8, 35.71], [-10.9, 0.56, 33.47], [-9.35, 5.47, 33.52], [-10.4, 4.32, 31.4], [-9.77, 1.77, 31.19], [-10.81, 0.55, 28.9], [-9.47, 5.33, 29.2], [-4.2, -1.52, 48.34], [-5.38, 6.65, 49.17], [-6.47, 5.49, 46.85], [-2.86, -0.08, 46.67], [-3.91, -1.22, 44.53], [-5.33, 6.68, 44.53], [-6.53, 5.42, 42.32], [-2.9, -0.14, 42.32], [-3.91, -1.22, 40.12], [-5.33, 6.68, 40.12], [-6.53, 5.42, 37.91], [-2.9, -0.14, 37.91], [-3.91, -1.22, 35.71], [-5.33, 6.68, 35.71], [-6.53, 5.41, 33.54], [-2.95, -0.15, 33.48], [-3.99, -1.23, 31.29], [-5.18, 6.75, 31.4], [-6.83, 5.26, 29.84], [-3.05, -0.22, 29.06]], "relaxed_positions_A": [[-10.07, -1.16, 6.83], [-8.06, -2.33, 7.39], [-10.07, -3.49, 9.49], [-10.07, -1.16, 11.58], [-8.06, -2.33, 12.19], [-10.07, -1.16, 13.97], [-8.06, -2.33, 14.58], [-10.07, -3.49, 16.62], [-10.07, -1.16, 18.66], [-8.06, -2.33, 19.27], [-10.07, -1.16, 21.05], [-8.06, -2.32, 21.67], [-10.02, -3.49, 23.75], [-10.13, -1.22, 25.8], [-7.95, -2.3, 26.57], [-12.09, 2.32, 6.83], [-10.07, 1.16, 7.39], [-12.09, 0.0, 9.49], [-12.09, 2.33, 11.58], [-10.07, 1.16, 12.19], [-12.09, 2.33, 13.97], [-10.07, 1.16, 14.58], [-12.09, 0.0, 16.62], [-12.09, 2.33, 18.66], [-10.07, 1.16, 19.27], [-12.09, 2.33, 21.05], [-10.07, 1.16, 21.67], [-12.06, 0.02, 23.72], [-12.15, 2.37, 25.72], [-10.19, 1.07, 26.69], [-6.04, -1.16, 6.83], [-4.03, -2.33, 7.39], [-6.04, -3.49, 9.49], [-6.04, -1.16, 11.58], [-4.03, -2.33, 12.19], [-6.04, -1.16, 13.97], [-4.03, -2.33, 14.58], [-6.04, -3.49, 16.62], [-6.04, -1.16, 18.66], [-4.03, -2.33, 19.27], [-6.04, -1.16, 21.05], [-4.03, -2.33, 21.66], [-6.08, -3.5, 23.71], [-5.98, -1.18, 25.71], [-6.05, 8.09, 26.27], [-8.06, 2.32, 6.83], [-6.05, 1.16, 7.39], [-8.06, 0.0, 9.49], [-8.06, 2.33, 11.58], [-6.04, 1.16, 12.19], [-8.06, 2.33, 13.97], [-6.04, 1.16, 14.58], [-8.06, 0.0, 16.62], [-8.06, 2.33, 18.66], [-6.04, 1.16, 19.27], [-8.06, 2.33, 21.05], [-6.04, 1.16, 21.66], [-8.11, -0.01, 23.77], [-7.98, 2.3, 25.84], [-6.0, 1.1, 26.21], [-10.07, 5.81, 6.83], [-8.06, 4.65, 7.39], [-10.07, 3.49, 9.49], [-10.07, 5.81, 11.58], [-8.06, 4.65, 12.19], [-10.07, 5.81, 13.97], [-8.06, 4.65, 14.58], [-10.07, 3.49, 16.62], [-10.07, 5.81, 18.66], [-8.06, 4.65, 19.27], [-10.07, 5.81, 21.05], [-8.06, 4.65, 21.67], [-10.05, 3.45, 23.76], [-10.04, 5.72, 25.83], [-7.99, 4.6, 26.23], [-4.03, 2.32, 6.83], [-2.02, 1.16, 7.39], [-4.03, 0.0, 9.49], [-4.03, 2.33, 11.58], [-2.01, 1.16, 12.19], [-4.03, 2.33, 13.97], [-2.01, 1.16, 14.58], [-4.03, 0.0, 16.62], [-4.03, 2.33, 18.66], [-2.01, 1.16, 19.27], [-4.03, 2.33, 21.05], [-2.01, 1.17, 21.66], [-4.02, 0.0, 23.67], [-4.01, 2.35, 25.71], [-1.99, 1.25, 26.26], [-6.04, 5.81, 6.83], [-4.03, 4.65, 7.39], [-6.04, 3.49, 9.49], [-6.04, 5.81, 11.58], [-4.03, 4.65, 12.19], [-6.04, 5.81, 13.97], [-4.03, 4.65, 14.58], [-6.04, 3.49, 16.62], [-6.04, 5.81, 18.66], [-4.03, 4.65, 19.27], [-6.04, 5.81, 21.05], [-4.03, 4.65, 21.66], [-6.06, 3.46, 23.7], [-6.02, 5.8, 25.69], [-4.02, 4.65, 26.32], [-12.09, -4.65, 6.83], [-10.07, -5.81, 7.39], [-0.0, 0.0, 9.49], [-12.09, -4.65, 11.58], [-10.07, -5.81, 12.19], [-12.09, -4.65, 13.97], [-10.07, -5.81, 14.58], [0.0, 0.0, 16.62], [-12.09, -4.65, 18.66], [-10.07, -5.81, 19.27], [-12.09, -4.65, 21.05], [-12.08, 4.65, 21.67], [-12.09, -6.94, 23.68], [-12.09, -4.62, 25.72], [-12.11, 4.63, 26.32], [-2.02, 5.81, 6.83], [-12.09, -2.33, 7.39], [-2.02, 3.49, 9.49], [-2.01, 5.81, 11.58], [-12.09, -2.33, 12.19], [-2.01, 5.81, 13.97], [-12.09, -2.33, 14.58], [-2.01, 3.49, 16.62], [-2.01, 5.81, 18.66], [-12.09, -2.33, 19.27], [-2.01, 5.81, 21.05], [-12.09, -2.32, 21.67], [-2.03, 3.51, 23.68], [-2.06, 5.86, 25.76], [-12.17, -2.29, 26.16], [-4.03, 9.3, 6.83], [-2.02, 8.14, 7.39], [-4.03, 6.98, 9.49], [-4.03, 9.3, 11.58], [-2.01, 8.14, 12.19], [-4.03, 9.3, 13.97], [-2.01, 8.14, 14.58], [-4.03, 6.98, 16.62], [-4.03, 9.3, 18.66], [-2.01, 8.14, 19.27], [-4.03, 9.3, 21.05], [-2.02, 8.14, 21.67], [-4.03, 6.99, 23.68], [-2.06, -1.12, 25.74], [-2.06, 8.27, 26.16], [-11.86, -3.64, 48.31], [-11.02, -5.93, 49.13], [-2.04, 10.35, 46.81], [-10.51, -2.2, 46.63], [-11.56, -3.34, 44.49], [-10.97, -5.9, 44.49], [-2.11, 10.29, 42.29], [-10.56, -2.25, 42.29], [-11.56, -3.34, 40.08], [-10.97, -5.9, 40.08], [-2.11, 10.29, 37.88], [-10.56, -2.25, 37.88], [-11.56, -3.34, 35.67], [-10.97, -5.9, 35.67], [-2.14, 10.34, 33.47], [-10.51, -2.22, 33.52], [-11.46, -3.25, 31.31], [-10.99, -5.86, 31.25], [-2.37, 9.91, 29.6], [-10.67, -2.28, 29.05], [-7.42, 1.25, 48.31], [-6.59, -1.04, 49.13], [-7.68, -2.2, 46.81], [-6.08, 2.69, 46.63], [-7.13, 1.55, 44.49], [-6.54, -1.01, 44.49], [-7.75, -2.27, 42.29], [-6.13, 2.63, 42.29], [-7.13, 1.55, 40.08], [-6.54, -1.01, 40.08], [-7.75, -2.27, 37.88], [-6.13, 2.63, 37.88], [-7.13, 1.55, 35.67], [-6.54, -1.01, 35.67], [-7.68, -2.22, 33.36], [-6.16, 2.61, 33.45], [-7.13, 1.53, 31.2], [-6.6, -1.06, 31.02], [-7.93, -2.42, 28.84], [-6.2, 2.68, 29.01], [-2.99, 6.13, 48.31], [-2.16, 3.84, 49.13], [-3.25, 2.68, 46.81], [-1.65, 7.57, 46.63], [-2.7, 6.43, 44.49], [-2.11, 3.87, 44.49], [-3.31, 2.61, 42.29], [-1.7, 7.52, 42.29], [-2.7, 6.43, 40.08], [-2.11, 3.87, 40.08], [-3.31, 2.61, 37.88], [-1.7, 7.52, 37.88], [-2.7, 6.43, 35.67], [-2.11, 3.87, 35.67], [-3.35, 2.61, 33.51], [-1.64, 7.57, 33.55], [-2.49, 6.47, 31.33], [-2.04, 3.89, 31.35], [-3.54, 2.38, 29.64], [-1.59, 7.35, 29.07], [-10.65, 4.04, 48.31], [-9.81, 1.75, 49.13], [-10.91, 0.59, 46.81], [-9.31, 5.48, 46.63], [-10.35, 4.34, 44.49], [-9.76, 1.78, 44.49], [-10.97, 0.52, 42.29], [-9.35, 5.42, 42.29], [-10.35, 4.34, 40.08], [-9.76, 1.78, 40.08], [-10.97, 0.52, 37.88], [-9.35, 5.42, 37.88], [-10.35, 4.34, 35.67], [-9.76, 1.78, 35.67], [-10.91, 0.55, 33.4], [-9.34, 5.45, 33.5], [-10.38, 4.33, 31.36], [-9.77, 1.77, 31.14], [-10.81, 0.56, 28.8], [-9.48, 5.3, 29.13], [-4.2, -1.54, 48.31], [-5.38, 6.63, 49.13], [-6.48, 5.47, 46.81], [-2.86, -0.1, 46.63], [-3.91, -1.24, 44.49], [-5.33, 6.66, 44.49], [-6.54, 5.4, 42.29], [-2.91, -0.16, 42.29], [-3.91, -1.24, 40.08], [-5.33, 6.66, 40.08], [-6.54, 5.4, 37.88], [-2.91, -0.16, 37.88], [-3.91, -1.24, 35.67], [-5.33, 6.66, 35.67], [-6.51, 5.4, 33.46], [-2.95, -0.16, 33.46], [-3.98, -1.23, 31.24], [-5.19, 6.73, 31.32], [-6.85, 5.21, 29.79], [-3.02, -0.23, 29.02]], "largest_force_eV_per_A": 0.074}, "run_times": ["structure search with the learned potential PET-MAD and D3 (250 atoms): 322 s on 16 vCPUs (AMD EPYC).", "r²SCAN+rVV10 potentials and edges of a bulk crystal in our DFT code, 2 runs (4 to 5 atoms): 5 to 7 s each on 16 vCPUs (AMD EPYC).", "HSE06 band edges of a bulk crystal in our DFT code (5 atoms): 22 s on 16 vCPUs (AMD EPYC).", "HSE06 band edges of a bulk crystal in our DFT code (4 atoms): 8 s on 16 vCPUs (AMD EPYC).", "r²SCAN+rVV10 relaxation of a slab in our DFT code, 6 runs (100 to 250 atoms): 194 to 4,744 s each on 16 vCPUs (AMD EPYC, Intel Xeon).", "r²SCAN+rVV10 single point of a slab in our DFT code, 5 runs (100 to 250 atoms): 84 to 1,373 s each on 16 vCPUs (Intel Xeon)."]}